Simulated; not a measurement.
{"formula": "LaRhCu4", "space_group": "Cmmm", "property": "Bader charges", "method": {"name": "r²SCAN, with Bader's analysis of the density", "program": "our DFT code", "known_error": "In our tests on over 100 crystals, our DFT code's and VASP's mean charges of an element differed by 0.01 e in the median, and by about 0.3 e at most, in perchlorates, where our DFT code's match a calculation with all the electrons."}, "notes": ["A Bader charge is not an oxidation state: in a salt it's usually smaller, and in an alloy it also counts how the atoms share the space.", "Our own script averages the atoms' charges, and gives any maximum of the density on a bond between two like atoms of a non-metal or metalloid to those atoms.", "Electrons between the atoms, as in an electride, count as an atom's unless the density has a maximum there."], "structure": {"cell": {"a": 4.942, "b": 9.417, "c": 4.025}, "sites": [["La", "2a", 0, 0, 0], ["Rh", "2c", 0.5, 0, 0.5], ["Cu", "4f", 0.25, 0.25, 0.5], ["Cu", "4i", 0, 0.3233, 0]], "relaxed_in": "r²SCAN", "starting_structure": "a guess, made by putting other elements into another crystal's structure, and relaxing or resizing it with learned potentials"}, "values": {"mean_charges_e": {"La": 1.53, "Rh": -0.77, "Cu": -0.19}, "mean_basin_volumes_Å3": {"La": 20.4, "Rh": 19.7, "Cu": 13.4}}, "ground_state": {"method": "r²SCAN", "program": "our DFT code", "energy_above_hull_meV_per_atom": 0, "magnetic_order": "none"}, "run_times": {"this_property": ["Our DFT code, r²SCAN single point with Bader charges (6 atoms, 960 k-points): 32 s on 4 vCPUs (AMD EPYC)."]}}